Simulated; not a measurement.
{"material": "Pm-3m ScF₃(110) on P6₃/mmc AgAlO₂(10-10)", "family": "junctions of semiconductors and insulators", "design": {"substrate": "AgAlO2", "film": "ScF3", "fit": 1}, "method": "One abrupt interface between two stoichiometric slabs in vacuum, at 0 K, with the film strained to the substrate. Indices are on the axes of each space group's standard setting. Each crystal was relaxed beforehand in r²SCAN+rVV10 in VASP. The learned potential PET-MAD ranked its faces and endings, and with D3 chose the arrangement, and but for magnetic metals and some other magnets set the film's thinning and inner displacements and each slab's far face, which DFT holds as they are. r²SCAN+rVV10 in our DFT code (PAW, 480 eV, dipole correction) relaxed up to 6 Å on each side of the interface, and the same atoms of each slab alone, for up to three pairs of endings. The values are those of the pair with the highest work of separation less the cost of its two cuts, which is the potential's less what the bare slabs gain in DFT. Band edges are those of the unstrained bulk crystals in HSE06, plus any spin–orbit shift from r²SCAN in VASP, lined up by the atoms' potentials in each slab's middle, and followed to the interface along any field there.", "check_against_measurements": {"summary": "The valence offsets were compared with published measurements on 103 pairs, whatever face was measured, and the conduction offsets on 40, many of them derived from measured gaps. They were 0.91 and 0.93 eV off (root mean square). Half of the valence offsets were within 0.38 eV, but 19 missed by over 1 eV, and the worst by 3.9 eV. Sorted afterwards, those with a face that is said to be made neutral by a partly filled plane, or with a warning of a field, did no better than predicting no change, and those with a gap of over 6 eV were about 1.2 eV off. The work and the dipole are unchecked. About a fifth of the library was added after this comparison: most of its magnets, ordered alloys and semimetals, every crystal of over 24 atoms, and those with Pr, Nd or a noble gas.", "properties": {"valence offset": {"bar": "missed, with a mean error in a change of 0.92 eV, against a bar of 0.35 and 1.76 for predicting no change", "least_change_taken_as_resolved": "0.95 eV"}, "conduction offset": {"bar": "missed, with a mean error in a change of 0.70 eV, against a bar of 0.35 and 1.42 for predicting no change", "least_change_taken_as_resolved": "0.95 eV"}}}, "warnings": ["Nothing tests how far the two crystals would react in time, or whether this interface could be grown. Other faces, endings or oxygen contents can give very different values."], "caution": "Some of these results are doubtful; see the notes after them.", "substrate": {"formula": "AgAlO2", "space_group": "P6_3/mmc", "lattice_lengths_A": [2.869, 2.869, 12.224], "face": "(10-10)", "cells_in_the_ending": 1, "outer_planes_before_relaxing": "AgO₂, Al₂ at 0.8 Å, AgO₂ at 1.7 Å, AgO₂ at 2.5 Å", "on_the_relaxed_bare_face": "each element's outermost atom lies at a depth of 0.0 Å for Ag, 0.2 Å for O and 1.0 Å for Al", "hse06_gap_eV": 2.88, "r2scan_rvv10_gap_without_spin_orbit_coupling_eV": 1.92, "spin_orbit_coupling_included": true, "bare_ionisation_energy_eV": 6.54, "bare_electron_affinity_eV": 3.66}, "film": {"formula": "ScF3", "space_group": "Pm-3m", "lattice_lengths_A": [4.032, 4.032, 4.032], "face": "(110)", "cells_in_the_ending": 1, "outer_planes_before_relaxing": "F, ScF at 1.4 Å, F₂ at 2.9 Å (the cut goes through a plane of F₂, and leaves it partly filled, with F)", "on_the_relaxed_bare_face": "each element's outermost atom lies at a depth of 0.0 Å for F and 1.8 Å for Sc", "note": "The lattice lengths are the unstrained crystal's, and the bare levels the strained film's.", "hse06_gap_eV": 8.79, "r2scan_rvv10_gap_without_spin_orbit_coupling_eV": 6.98, "spin_orbit_coupling_included": false, "bare_ionisation_energy_eV": 12.97, "bare_electron_affinity_eV": 4.18}, "fit": "3 cells of ScF₃(110) on 2 of AgAlO₂(10-10), with [1-10] along [1-210], in 70.1 Å² and 212 atoms; the film is strained by +1.1% and +0.7% in the plane and −0.6% along its normal", "values": {"valence_offset_eV": -4.0, "conduction_offset_eV": 1.92, "work_of_separation_J_per_m2": 0.69, "shortest_distance_across_A": 1.83, "interface_dipole_eV": 2.43, "alignment": "straddling (type I), with the lower conduction edge in AgAlO₂ and the higher valence edge in AgAlO₂"}, "standard_errors": {}, "definitions": {"valence_offset_eV": "The film's valence edge less the substrate's.", "conduction_offset_eV": "The film's conduction edge less the substrate's.", "work_of_separation_J_per_m2": "The energy to part the interface into two relaxed slabs, with the film still strained.", "shortest_distance_across_A": "The shortest distance between an atom of the substrate and one of the film.", "interface_dipole_eV": "How far joining raises the film's levels against the substrate's, from where a common vacuum level puts them."}, "search": ["the learned potential PET-MAD, with D3's dispersion, relaxed 32 placings, and has a work of separation of 0.67 J/m² for this one", "AgAlO₂ ends, before relaxing and in one cell of its face, in AgO₂, Al₂ at 0.8 Å, AgO₂ at 1.7 Å, AgO₂ at 2.5 Å", "ScF₃ ends, before relaxing and in one cell of its face, in F, ScF at 1.4 Å, F₂ at 2.9 Å (the cut goes through a plane of F₂, and leaves it partly filled, with F)"], "other_endings": [], "bonding": "shortest distance across 1.83 Å (F–Al, the film's atom first); contacts within 1.17 times their covalent radii and 0.7 Å of both atoms' shortest: F–Al 1.4 per nm² at 1.83 Å, Sc–O 2.9 per nm² at 2.02–2.12 Å", "structure": {"cell_A": [[5.738, 0.0, 0.0], [0.0, 12.224, 0.0], [0.0, 0.0, 53.76]], "symbols": "Ag O O Al Al Ag O O Ag O O Al Al Ag O O Ag O O Al Al Ag O O Ag O O Al Al Ag O O Ag O O Al Al Ag O O Ag O O Al Al Ag O O Ag O O Al Al Ag O O Ag O O Al Al Ag O O Ag O O Al Al Ag O O Ag O O Al Al Ag O O Ag O O Al Al Ag O O Ag O O Al Al Ag O O Ag O O Al Al Ag O O Ag O O Al Al Ag O O Ag O O Al Al Ag O O Ag O O Al Al Ag O O F Sc F F F Sc F F F Sc F F F Sc F F F Sc F F F Sc F F F Sc F F F Sc F F F Sc F F F Sc F F F Sc F F F Sc F F F Sc F F F Sc F F F Sc F F F Sc F F F Sc F F F Sc F F F Sc F F F Sc F F F Sc F F", "substrate_atoms": 128, "positions_from_the_learned_potential_A": [[0.0, 3.05, 6.91], [5.74, 0.95, 7.09], [5.74, 5.16, 7.09], [1.43, 0.21, 7.93], [1.43, 5.9, 7.93], [2.87, 9.17, 8.63], [2.87, 11.29, 8.63], [2.87, 7.04, 8.63], [1.43, 3.05, 9.51], [1.43, 0.96, 9.62], [1.43, 5.15, 9.62], [5.74, 12.2, 10.38], [5.74, 6.13, 10.38], [1.44, 9.17, 11.17], [1.43, 11.25, 11.2], [1.43, 7.08, 11.2], [0.0, 3.06, 12.02], [0.0, 0.94, 12.04], [5.74, 5.17, 12.04], [1.43, 0.0, 12.86], [1.43, 6.11, 12.86], [2.87, 9.17, 13.69], [2.87, 11.27, 13.69], [2.87, 7.07, 13.69], [1.43, 3.06, 14.52], [1.43, 0.95, 14.52], [1.43, 5.16, 14.52], [0.0, 0.0, 15.35], [0.0, 6.11, 15.35], [1.43, 9.17, 16.17], [1.43, 11.27, 16.17], [1.43, 7.07, 16.17], [0.0, 3.06, 17.0], [0.0, 0.95, 17.0], [0.0, 5.16, 17.0], [1.43, 0.0, 17.83], [1.43, 6.11, 17.83], [2.87, 9.17, 18.66], [2.87, 11.27, 18.66], [2.87, 7.07, 18.66], [1.43, 3.06, 19.49], [1.43, 0.95, 19.49], [1.43, 5.16, 19.49], [0.0, 0.0, 20.32], [0.0, 6.11, 20.32], [1.44, 9.17, 21.13], [1.43, 11.27, 21.13], [1.44, 7.06, 21.14], [0.0, 3.05, 22.02], [0.0, 0.95, 21.98], [5.74, 5.14, 21.97], [1.42, 12.22, 22.8], [1.44, 6.07, 22.78], [2.86, 9.14, 23.6], [2.87, 11.22, 23.51], [2.88, 7.05, 23.58], [1.42, 3.0, 24.58], [1.45, 0.9, 24.54], [1.44, 5.11, 24.46], [0.04, 12.13, 25.4], [0.04, 6.17, 25.24], [1.52, 9.04, 26.22], [1.49, 11.12, 25.98], [1.47, 6.89, 26.11], [2.87, 3.05, 6.91], [2.87, 0.95, 7.09], [2.87, 5.16, 7.09], [4.3, 0.21, 7.93], [4.3, 5.9, 7.93], [0.0, 9.17, 8.63], [5.74, 11.29, 8.63], [5.74, 7.04, 8.63], [4.3, 3.05, 9.51], [4.3, 0.96, 9.62], [4.3, 5.15, 9.62], [2.87, 12.2, 10.38], [2.87, 6.13, 10.38], [4.3, 9.17, 11.17], [4.3, 11.25, 11.2], [4.3, 7.08, 11.2], [2.87, 3.06, 12.02], [2.87, 0.94, 12.04], [2.87, 5.17, 12.04], [4.3, 0.0, 12.86], [4.3, 6.11, 12.86], [5.74, 9.17, 13.69], [5.74, 11.27, 13.69], [5.74, 7.07, 13.69], [4.3, 3.06, 14.52], [4.3, 0.95, 14.52], [4.3, 5.16, 14.52], [2.87, 0.0, 15.35], [2.87, 6.11, 15.35], [4.3, 9.17, 16.17], [4.3, 11.27, 16.17], [4.3, 7.07, 16.17], [2.87, 3.06, 17.0], [2.87, 0.95, 17.0], [2.87, 5.16, 17.0], [4.3, 0.0, 17.83], [4.3, 6.11, 17.83], [5.74, 9.17, 18.66], [5.74, 11.27, 18.66], [5.74, 7.07, 18.66], [4.3, 3.06, 19.49], [4.3, 0.95, 19.49], [4.3, 5.16, 19.49], [2.87, 0.0, 20.32], [2.87, 6.11, 20.32], [4.31, 9.17, 21.15], [4.31, 11.27, 21.13], [4.31, 7.06, 21.14], [2.87, 3.04, 22.02], [2.86, 0.95, 21.98], [2.88, 5.14, 21.96], [4.32, 0.0, 22.81], [4.31, 6.08, 22.79], [0.05, 9.17, 23.6], [5.73, 11.26, 23.62], [0.01, 7.05, 23.6], [4.27, 3.0, 24.52], [4.28, 0.88, 24.53], [4.31, 5.16, 24.5], [2.84, 11.99, 25.17], [2.87, 6.2, 25.21], [4.37, 9.09, 25.93], [4.23, 11.22, 26.12], [4.32, 6.92, 26.21], [4.21, 7.3, 46.85], [4.21, 7.29, 45.02], [4.2, 9.33, 44.88], [2.66, 7.29, 43.78], [0.02, 7.29, 43.78], [1.33, 7.28, 42.28], [1.33, 9.32, 42.24], [5.64, 7.28, 40.88], [2.77, 7.28, 40.88], [4.2, 7.28, 39.46], [4.2, 9.32, 39.46], [2.77, 7.28, 38.04], [5.64, 7.28, 38.04], [1.33, 7.28, 36.63], [1.33, 9.32, 36.63], [5.64, 7.28, 35.21], [2.77, 7.28, 35.21], [4.2, 7.28, 33.79], [4.2, 9.32, 33.79], [2.77, 7.28, 32.37], [5.64, 7.28, 32.37], [1.31, 7.26, 30.97], [1.29, 9.32, 30.9], [5.41, 6.81, 29.85], [2.61, 7.3, 29.43], [4.28, 7.36, 28.31], [3.62, 9.53, 28.25], [0.11, 8.47, 28.03], [4.21, 11.37, 46.85], [4.21, 11.36, 45.02], [4.2, 1.18, 44.88], [2.66, 11.36, 43.78], [0.02, 11.36, 43.78], [1.33, 11.36, 42.28], [1.33, 1.17, 42.24], [5.64, 11.36, 40.88], [2.77, 11.36, 40.88], [4.2, 11.36, 39.46], [4.2, 1.17, 39.46], [2.77, 11.36, 38.04], [5.64, 11.36, 38.04], [1.33, 11.36, 36.63], [1.33, 1.17, 36.63], [5.64, 11.36, 35.21], [2.77, 11.36, 35.21], [4.2, 11.36, 33.79], [4.2, 1.17, 33.79], [2.77, 11.36, 32.37], [5.64, 11.36, 32.37], [1.34, 11.35, 30.95], [1.3, 1.17, 31.03], [5.65, 11.44, 29.47], [2.76, 11.63, 29.53], [4.21, 11.6, 28.13], [3.51, 1.36, 27.86], [5.71, 0.7, 27.04], [4.21, 3.22, 46.85], [4.21, 3.22, 45.02], [4.2, 5.25, 44.88], [2.66, 3.21, 43.78], [0.02, 3.21, 43.78], [1.33, 3.21, 42.28], [1.33, 5.25, 42.24], [5.64, 3.21, 40.88], [2.77, 3.21, 40.88], [4.2, 3.21, 39.46], [4.2, 5.25, 39.46], [2.77, 3.21, 38.04], [5.64, 3.21, 38.04], [1.33, 3.21, 36.63], [1.33, 5.25, 36.63], [5.64, 3.21, 35.21], [2.77, 3.21, 35.21], [4.2, 3.21, 33.79], [4.2, 5.25, 33.79], [2.77, 3.21, 32.37], [5.64, 3.21, 32.37], [1.35, 3.2, 31.01], [1.42, 5.21, 31.02], [5.6, 3.07, 29.59], [2.64, 3.24, 29.47], [4.24, 3.24, 28.24], [3.95, 5.23, 28.22], [5.31, 3.57, 26.67]], "relaxed_positions_A": [[0.0, 3.05, 6.91], [5.74, 0.95, 7.09], [5.74, 5.16, 7.09], [1.43, 0.21, 7.93], [1.43, 5.9, 7.93], [2.87, 9.17, 8.63], [2.87, 11.29, 8.63], [2.87, 7.04, 8.63], [1.43, 3.05, 9.51], [1.43, 0.96, 9.62], [1.43, 5.15, 9.62], [5.74, 12.2, 10.38], [5.74, 6.13, 10.38], [1.44, 9.17, 11.17], [1.43, 11.25, 11.2], [1.43, 7.08, 11.2], [0.0, 3.06, 12.02], [0.0, 0.94, 12.04], [5.74, 5.17, 12.04], [1.43, 0.0, 12.86], [1.43, 6.11, 12.86], [2.87, 9.17, 13.69], [2.87, 11.27, 13.69], [2.87, 7.07, 13.69], [1.43, 3.06, 14.52], [1.43, 0.95, 14.52], [1.43, 5.16, 14.52], [0.0, 0.0, 15.35], [0.0, 6.11, 15.35], [1.43, 9.17, 16.17], [1.43, 11.27, 16.17], [1.43, 7.07, 16.17], [0.0, 3.06, 17.0], [0.0, 0.95, 17.0], [0.0, 5.16, 17.0], [1.43, 0.0, 17.83], [1.43, 6.11, 17.83], [2.87, 9.17, 18.66], [2.87, 11.27, 18.66], [2.87, 7.07, 18.66], [1.43, 3.06, 19.49], [1.43, 0.95, 19.49], [1.43, 5.16, 19.49], [0.0, 0.0, 20.32], [0.0, 6.11, 20.32], [1.44, 9.17, 21.12], [1.43, 11.27, 21.14], [1.44, 7.05, 21.15], [0.0, 3.05, 22.02], [-0.0, 0.95, 21.99], [5.74, 5.14, 21.98], [1.42, 12.22, 22.8], [1.44, 6.07, 22.79], [2.85, 9.14, 23.59], [2.87, 11.22, 23.52], [2.89, 7.05, 23.6], [1.43, 3.0, 24.58], [1.45, 0.91, 24.54], [1.45, 5.1, 24.48], [0.04, 12.14, 25.4], [0.05, 6.16, 25.25], [1.5, 9.04, 26.23], [1.49, 11.14, 26.01], [1.48, 6.89, 26.12], [2.87, 3.05, 6.91], [2.87, 0.95, 7.09], [2.87, 5.16, 7.09], [4.3, 0.21, 7.93], [4.3, 5.9, 7.93], [0.0, 9.17, 8.63], [5.74, 11.29, 8.63], [5.74, 7.04, 8.63], [4.3, 3.05, 9.51], [4.3, 0.96, 9.62], [4.3, 5.15, 9.62], [2.87, 12.2, 10.38], [2.87, 6.13, 10.38], [4.3, 9.17, 11.17], [4.3, 11.25, 11.2], [4.3, 7.08, 11.2], [2.87, 3.06, 12.02], [2.87, 0.94, 12.04], [2.87, 5.17, 12.04], [4.3, 0.0, 12.86], [4.3, 6.11, 12.86], [5.74, 9.17, 13.69], [5.74, 11.27, 13.69], [5.74, 7.07, 13.69], [4.3, 3.06, 14.52], [4.3, 0.95, 14.52], [4.3, 5.16, 14.52], [2.87, 0.0, 15.35], [2.87, 6.11, 15.35], [4.3, 9.17, 16.17], [4.3, 11.27, 16.17], [4.3, 7.07, 16.17], [2.87, 3.06, 17.0], [2.87, 0.95, 17.0], [2.87, 5.16, 17.0], [4.3, 0.0, 17.83], [4.3, 6.11, 17.83], [5.74, 9.17, 18.66], [5.74, 11.27, 18.66], [5.74, 7.07, 18.66], [4.3, 3.06, 19.49], [4.3, 0.95, 19.49], [4.3, 5.16, 19.49], [2.87, 0.0, 20.32], [2.87, 6.11, 20.32], [4.31, 9.17, 21.14], [4.31, 11.27, 21.14], [4.31, 7.06, 21.15], [2.87, 3.04, 22.02], [2.86, 0.95, 21.99], [2.88, 5.14, 21.97], [4.31, 0.0, 22.81], [4.32, 6.08, 22.79], [0.05, 9.17, 23.59], [5.73, 11.26, 23.63], [0.02, 7.05, 23.62], [4.28, 3.0, 24.54], [4.27, 0.88, 24.54], [4.31, 5.15, 24.52], [2.83, 12.0, 25.17], [2.88, 6.19, 25.23], [4.37, 9.08, 25.91], [4.23, 11.21, 26.1], [4.33, 6.92, 26.22], [4.13, 7.3, 46.78], [4.13, 7.3, 44.96], [4.12, 9.33, 44.82], [2.58, 7.29, 43.71], [-0.06, 7.3, 43.72], [1.26, 7.29, 42.22], [1.25, 9.33, 42.18], [5.56, 7.29, 40.82], [2.69, 7.29, 40.82], [4.12, 7.29, 39.4], [4.12, 9.33, 39.4], [2.69, 7.29, 37.98], [5.56, 7.29, 37.98], [1.26, 7.29, 36.56], [1.26, 9.33, 36.56], [5.56, 7.29, 35.15], [2.69, 7.29, 35.15], [4.12, 7.29, 33.73], [4.12, 9.33, 33.73], [2.69, 7.29, 32.31], [5.56, 7.29, 32.31], [1.23, 7.25, 30.88], [1.21, 9.32, 30.86], [5.31, 6.66, 29.84], [2.58, 7.33, 29.42], [4.25, 7.35, 28.29], [3.66, 9.55, 28.26], [0.14, 8.37, 28.15], [4.13, 11.38, 46.78], [4.13, 11.37, 44.96], [4.12, 1.18, 44.82], [2.58, 11.37, 43.71], [-0.06, 11.37, 43.72], [1.26, 11.36, 42.22], [1.25, 1.18, 42.18], [5.56, 11.36, 40.82], [2.69, 11.36, 40.82], [4.12, 11.36, 39.4], [4.12, 1.18, 39.4], [2.69, 11.36, 37.98], [5.56, 11.36, 37.98], [1.26, 11.36, 36.56], [1.26, 1.18, 36.56], [5.56, 11.36, 35.15], [2.69, 11.36, 35.15], [4.12, 11.36, 33.73], [4.12, 1.18, 33.73], [2.69, 11.36, 32.31], [5.56, 11.36, 32.31], [1.27, 11.36, 30.89], [1.23, 1.17, 30.99], [5.58, 11.46, 29.44], [2.69, 11.65, 29.49], [4.15, 11.62, 28.08], [3.43, 1.38, 27.75], [5.68, 0.71, 27.04], [4.13, 3.23, 46.78], [4.13, 3.22, 44.96], [4.12, 5.26, 44.82], [2.58, 3.22, 43.71], [-0.06, 3.22, 43.72], [1.26, 3.21, 42.22], [1.25, 5.25, 42.18], [5.56, 3.22, 40.82], [2.69, 3.22, 40.82], [4.12, 3.22, 39.4], [4.12, 5.25, 39.4], [2.69, 3.22, 37.98], [5.56, 3.22, 37.98], [1.26, 3.22, 36.56], [1.26, 5.25, 36.56], [5.56, 3.22, 35.15], [2.69, 3.22, 35.15], [4.12, 3.22, 33.73], [4.12, 5.25, 33.73], [2.69, 3.22, 32.31], [5.56, 3.22, 32.31], [1.27, 3.2, 30.93], [1.4, 5.21, 30.98], [5.5, 3.09, 29.55], [2.6, 3.2, 29.44], [4.17, 3.25, 28.16], [3.77, 5.21, 28.13], [5.39, 3.67, 26.72]], "largest_force_eV_per_A": 0.052}, "notes_on_the_results": {"warnings": ["ScF₃'s bare levels, and so the dipole, are those of its partly filled plane, and may be far from a real surface's. So may the line-up, where the crystals hardly bond.", "The joined cell has rearranged, moving an atom of F in ScF₃ by 1.9 Å, and another search could end elsewhere.", "Alone, the slab of ScF₃ has rearranged, moving an atom of F by 1.5 Å. Its bare levels are that slab's, and the work is measured against it."]}, "run_times": ["structure search with the learned potential PET-MAD and D3 (212 atoms): 570 s on 16 vCPUs (AMD EPYC).", "r²SCAN+rVV10 potentials and edges of a bulk crystal in our DFT code, 2 runs (4 to 8 atoms): 3 to 6 s each on 16 vCPUs (AMD EPYC).", "HSE06 band edges of a bulk crystal in our DFT code, 2 runs (4 to 8 atoms): 5 to 8 s each on 16 vCPUs (AMD EPYC).", "r²SCAN+rVV10 relaxation of a slab in our DFT code, 3 runs (84 to 212 atoms): 145 to 2,458 s each on 16 vCPUs (Intel Xeon).", "r²SCAN+rVV10 single point of a slab in our DFT code, 3 runs (84 to 212 atoms): 29 to 390 s each on 16 vCPUs (AMD EPYC, Intel Xeon)."]}